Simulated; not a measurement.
{"material": "amorphous Al₇₂Si₂₀La₈ oxide", "family": "silicate, aluminate and oxynitride glasses", "design": {"Al": 72, "Mg": 0, "Sr": 0, "La": 8, "Y": 0, "Sc": 0, "Ta": 0, "Ti": 0, "nitrogen": 0}, "nominal_atomic_percent": {"Al": 27.69, "Si": 7.69, "La": 3.08, "O": 61.54}, "method": "One small cell of this glass, which a learned potential quenched from the melt. r²SCAN in the DFT code relaxed the atoms without spin, in a cell whose volume the potential had set, and HSE06 was run on the result. A gap lies between a cell's highest filled and lowest empty levels at Γ, so tail and defect states count. The formation energy is from the elements' crystals and O₂ and N₂ molecules, with no correction. The quench is many orders of magnitude faster than any real melt's, and the glass has no hydrogen or pores, so a deposited film may be denser or lighter. This composition may crystallise or unmix when it is really melted.", "check_against_measurements": "None of these values has been checked against measurements.", "atoms_in_the_cell": {"Al": 21, "La": 3, "O": 48, "Si": 6}, "shows_crystalline_order": false, "formation_energy_ev_per_atom": -3.16, "r2scan_gap_ev": 4.056, "hse06_gap_ev": 5.282, "relaxation": {"converged": true, "steps": 7, "energy_change_ev": -0.074, "largest_force_left_ev_per_angstrom": 0.031}, "structure_from_the_learned_potential": {"cubic_cell_side_angstrom": 9.959, "positions_angstrom": {"Al": [[1.717, 9.008, 8.821], [8.167, 1.679, 5.416], [8.77, 7.254, 1.683], [8.449, 8.868, 4.048], [3.229, 6.287, 1.221], [6.505, 5.226, 8.732], [6.44, 5.269, 1.898], [7.717, 0.072, 0.995], [4.172, 3.442, 1.661], [0.731, 2.91, 5.132], [5.543, 9.772, 4.819], [7.733, 2.858, 0.077], [1.485, 9.871, 4.88], [4.561, 9.358, 1.772], [3.834, 4.734, 6.795], [1.3, 4.563, 2.591], [5.861, 7.718, 0.323], [9.48, 2.239, 2.346], [3.786, 8.154, 6.8], [3.415, 2.181, 6.186], [8.176, 6.034, 4.365]], "La": [[1.629, 3.041, 9.468], [7.535, 8.4, 7.083], [1.466, 6.832, 4.777]], "O": [[8.495, 8.995, 2.224], [4.366, 3.741, 5.392], [1.662, 9.475, 3.2], [1.891, 1.579, 5.403], [9.47, 1.978, 4.125], [6.521, 2.2, 8.994], [4.316, 1.707, 7.606], [7.011, 4.454, 0.353], [8.523, 0.81, 6.968], [2.468, 3.584, 1.759], [5.09, 4.302, 8.086], [9.499, 3.214, 6.398], [9.31, 5.753, 5.762], [7.549, 7.582, 4.923], [6.233, 6.973, 8.752], [2.597, 8.772, 5.639], [2.541, 3.562, 7.134], [9.543, 6.594, 0.308], [7.951, 1.768, 1.492], [9.186, 2.439, 9.102], [7.08, 5.066, 3.473], [4.679, 1.381, 4.991], [3.537, 6.391, 6.447], [4.675, 5.179, 1.499], [4.144, 2.815, 0.024], [2.132, 6.158, 2.587], [6.074, 9.443, 0.728], [1.302, 4.318, 4.332], [3.34, 8.725, 8.352], [0.912, 0.625, 8.372], [5.089, 9.094, 3.349], [7.737, 4.944, 7.598], [9.886, 9.038, 5.06], [1.449, 8.897, 0.603], [7.018, 6.892, 1.396], [8.434, 9.806, 9.337], [0.761, 1.332, 1.486], [3.325, 0.571, 1.46], [5.246, 2.959, 2.928], [9.811, 3.878, 1.859], [0.749, 7.631, 8.169], [5.39, 8.802, 6.302], [6.89, 2.818, 5.157], [4.242, 7.719, 1.034], [7.341, 0.193, 4.716], [0.318, 5.012, 8.224], [2.152, 5.821, 9.804], [9.376, 6.734, 3.243]], "Si": [[0.717, 6.346, 9.165], [9.264, 0.938, 8.417], [9.193, 4.698, 7.01], [5.037, 2.654, 8.657], [1.784, 0.072, 1.7], [5.43, 2.813, 4.522]]}}, "structure_relaxed_by_dft": {"cubic_cell_side_angstrom": 9.959, "positions_angstrom": {"Al": [[1.722, 9.012, 8.829], [8.17, 1.687, 5.433], [8.772, 7.269, 1.678], [8.461, 8.839, 4.05], [3.215, 6.306, 1.216], [6.502, 5.226, 8.738], [6.433, 5.284, 1.907], [7.713, 0.083, 0.994], [4.176, 3.443, 1.655], [0.743, 2.903, 5.138], [5.546, 9.757, 4.806], [7.741, 2.874, 0.078], [1.482, 9.862, 4.876], [4.554, 9.379, 1.763], [3.83, 4.739, 6.796], [1.306, 4.549, 2.578], [5.858, 7.717, 0.327], [9.477, 2.233, 2.349], [3.776, 8.155, 6.8], [3.425, 2.188, 6.185], [8.166, 6.043, 4.359]], "La": [[1.649, 3.054, 9.493], [7.539, 8.444, 7.052], [1.479, 6.832, 4.766]], "O": [[8.489, 9.009, 2.223], [4.358, 3.723, 5.396], [1.657, 9.426, 3.202], [1.895, 1.571, 5.415], [9.47, 1.973, 4.134], [6.545, 2.2, 8.978], [4.33, 1.7, 7.594], [7.007, 4.458, 0.364], [8.54, 0.823, 6.994], [2.472, 3.58, 1.729], [5.09, 4.296, 8.085], [9.496, 3.221, 6.389], [9.288, 5.747, 5.754], [7.517, 7.577, 4.919], [6.233, 6.971, 8.754], [2.595, 8.752, 5.624], [2.55, 3.558, 7.14], [9.535, 6.593, 0.304], [7.942, 1.782, 1.495], [9.207, 2.452, 9.123], [7.103, 5.053, 3.458], [4.677, 1.367, 4.979], [3.527, 6.395, 6.459], [4.67, 5.188, 1.487], [4.166, 2.8, 0.023], [2.12, 6.147, 2.578], [6.073, 9.448, 0.709], [1.306, 4.295, 4.313], [3.336, 8.747, 8.341], [0.923, 0.638, 8.393], [5.112, 9.096, 3.326], [7.729, 4.897, 7.608], [9.88, 9.023, 5.091], [1.447, 8.874, 0.602], [7.01, 6.905, 1.414], [8.461, 9.822, 9.356], [0.748, 1.307, 1.508], [3.298, 0.564, 1.464], [5.246, 2.958, 2.927], [9.823, 3.86, 1.834], [0.758, 7.645, 8.168], [5.379, 8.81, 6.301], [6.88, 2.812, 5.17], [4.233, 7.735, 1.028], [7.354, 0.176, 4.762], [0.313, 5.04, 8.202], [2.138, 5.824, 9.799], [9.353, 6.784, 3.258]], "Si": [[0.714, 6.365, 9.153], [9.283, 0.954, 8.443], [9.183, 4.701, 7.003], [5.053, 2.642, 8.643], [1.769, 0.046, 1.706], [5.422, 2.803, 4.525]]}}, "run_times": ["a learned potential's quench at 7 K/ps in LAMMPS, 4 melts to a run, 4 runs (398 to 400 atoms): 3,447 to 4,974 s each on 4 vCPUs (AMD EPYC).", "a learned potential's quench of 6 small cells in LAMMPS (78 atoms): 244 s on 4 vCPUs (AMD EPYC).", "r²SCAN relaxation, 6 runs (78 atoms): 23 to 62 s each on 16 vCPUs (AMD EPYC, Intel Xeon).", "r²SCAN single point, 6 runs (78 atoms): 6 to 15 s each on 16 vCPUs (AMD EPYC, Intel Xeon).", "HSE06 single point, 6 runs (78 atoms): 13 to 35 s each on 16 vCPUs (Intel Xeon)."]}